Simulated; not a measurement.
{"property": "energy of a planar fault in a random alloy", "host": "Mo", "host_structure": "bcc", "alloy": "Mo(1−x)Ti(x) at x = 0.083", "fault": "midpoint of the slip by 1/2[1 -1 1] on (1 1 0)", "series": ["The midpoint of the slip by 1/2[1 -1 1] on (1 1 0) in bcc Mo(1−x)Ti(x)", "The midpoint of the slip by 1/2[1 -1 1] on (1 1 0) in bcc Mo with a guest on a twelfth of the sites of Mo"], "definition": "The energy is the excess over the same cell before it slips, for each unit of area. The midpoint lies at or near the top of the slip's barrier. It's the mean over six planes, each slipped in turn, with no atoms changing places, and so with no segregation. The alloy is taken as random, in the host's structure, and needn't be stable so.", "method": "r²SCAN, with plane waves and PAW, in a leaning periodic cell of 72 atoms with no vacuum, and one fault in its 13 Å. The cell is a special quasirandom one of our own making, with as many guests in each plane, annealed so that their pairs, and the changes in those on slipping, are near a random alloy's. Its volume and atoms were relaxed. After each slip the atoms and the cell's height relaxed again, with each atomic plane's centre held sideways. The plane waves faded out smoothly about a cutoff of 450 eV, with Gaussian smearing of 0.2 eV, and energies are taken to zero width. It was relaxed on 3×3×2 k-points, and its energy is on 6×5×4. The DFT code's search for lower electronic states ran on each final structure, on the coarser mesh, and included magnetic ones. PBEsol and RPBE repeated every slip as single points on r²SCAN's structures, at 330 and 330 eV. The structures were scaled by 0.993 for PBEsol and 1.008 for RPBE, which brings the pure host to that functional's own volume. There is no spin–orbit coupling, and no vibration or temperature. r²SCAN took 3 such cells, from different seeds, and the energy is their mean. The other methods took the first alone, and add r²SCAN's change from that to the mean. The details below are the first's.", "known_errors": "The energy of slip hasn't been checked against measurements. Denser k-meshes moved three metallic alloys' energies by about 2 mJ/m² or less, which is up to a third of a small one. Six pure metals in this short cell were within 3 mJ/m² of their own records, which is 16% for Ag. Dilute cells from different seeds can be alike, and then understate the error. ", "fault_energy_mJ_per_m2": {"r2SCAN": 1611, "PBEsol": 1571, "RPBE": 1439}, "agreement": "The methods agree on the sign. They span 172, or 11% of their mean size.", "by_cell_r2SCAN_mJ_per_m2": [1610, 1610, 1614], "by_slip_mJ_per_m2": {"r2SCAN": [1620, 1611, 1612, 1599, 1606, 1610], "PBEsol": [1581, 1572, 1572, 1559, 1567, 1568], "RPBE": [1447, 1439, 1440, 1427, 1434, 1437]}, "standard_deviation_of_single_slips_r2SCAN_mJ_per_m2": 7.0, "at_the_fault_r2SCAN": {"on_the_coarser_mesh_mJ_per_m2": 1638, "expansion_along_the_normal_ang": 0.17, "bonds_across_a_plane": {"Mo–Mo": {"count": 20.2, "mean_ang": 2.782}, "Mo–Ti": {"count": 3.7, "mean_ang": 2.775}, "Ti–Ti": {"count": 0.2, "mean_ang": 2.787}}}, "before_the_slip_r2SCAN": {"a_ang": 3.15, "a_over_the_host's": 0.9998, "bonds_in_the_cell": {"Mo–Mo": {"count": 241.0, "mean_ang": 2.725}, "Mo–Ti": {"count": 46.0, "mean_ang": 2.741}, "Ti–Ti": {"count": 1.0, "mean_ang": 2.784}}, "mean_bader_charges_e": {"Mo": -0.11, "Ti": 1.18}, "cell_ang": [[7.275, -5.144, 0.0], [1.819, 10.288, 0.0], [0.0, 0.0, 13.365]], "atoms_ang": ["Mo 0.923 1.277 1.107", "Ti 7.282 -1.288 1.115", "Mo 3.631 1.288 1.107", "Mo 2.738 3.860 1.124", "Mo 6.360 1.290 1.123", "Mo 5.455 3.844 1.092", "Mo 1.809 6.430 1.094", "Mo 8.182 3.864 1.140", "Mo 4.551 6.430 1.130", "Mo 1.830 -1.282 1.113", "Mo 5.457 -3.842 1.100", "Mo 4.532 -1.279 1.114", "Mo 0.015 0.000 3.337", "Mo 6.364 -2.586 3.346", "Mo 2.721 -0.001 3.342", "Mo 1.816 2.575 3.329", "Mo 5.460 -0.004 3.312", "Mo 4.557 2.576 3.355", "Mo 0.914 5.160 3.358", "Mo 7.286 2.570 3.329", "Mo 3.627 5.147 3.331", "Mo 2.737 7.719 3.345", "Ti 6.359 5.146 3.345", "Mo 3.629 -2.558 3.352", "Mo 0.921 1.291 5.571", "Mo 7.277 -1.289 5.573", "Mo 3.632 1.281 5.578", "Mo 2.725 3.859 5.560", "Ti 6.377 1.295 5.547", "Mo 5.444 3.870 5.578", "Mo 1.836 6.426 5.566", "Mo 8.178 3.862 5.556", "Mo 4.543 6.414 5.555", "Mo 1.811 -1.284 5.575", "Mo 5.466 -3.855 5.582", "Mo 4.541 -1.284 5.567", "Mo 0.008 0.006 7.805", "Mo 6.375 -2.590 7.799", "Mo 2.709 -0.001 7.807", "Mo 1.814 2.570 7.797", "Ti 5.451 -0.017 7.821", "Mo 4.542 2.578 7.770", "Mo 0.919 5.141 7.779", "Mo 7.270 2.573 7.817", "Mo 3.633 5.134 7.811", "Mo 2.732 7.711 7.787", "Mo 6.363 5.154 7.784", "Mo 3.634 -2.570 7.796", "Mo 0.913 1.291 10.031", "Mo 7.277 -1.281 10.018", "Mo 3.644 1.288 10.019", "Mo 2.719 3.856 10.020", "Mo 6.366 1.267 10.021", "Ti 5.461 3.859 10.034", "Mo 1.813 6.428 10.040", "Mo 8.207 3.866 10.005", "Mo 4.533 6.436 10.021", "Mo 1.811 -1.296 10.018", "Mo 5.454 -3.862 10.027", "Mo 4.535 -1.304 10.035", "Mo 0.004 -0.010 12.250", "Mo 6.362 -2.577 12.246", "Mo 2.726 -0.003 12.246", "Mo 1.814 2.585 12.263", "Mo 5.471 -0.001 12.264", "Mo 4.521 2.570 12.267", "Mo 0.924 5.136 12.247", "Ti 7.263 2.576 12.232", "Mo 3.647 5.141 12.241", "Mo 2.740 7.719 12.256", "Mo 6.362 5.162 12.264", "Mo 3.628 -2.568 12.240"]}, "run_times": ["r²SCAN relaxation of the perfect crystal, in the DFT code (1 atoms): 13 s on 8 vCPUs (AMD EPYC).", "r²SCAN relaxation and single point of the perfect alloy, in the DFT code, 3 runs (72 atoms): 711 to 850 s each on 16 vCPUs (AMD EPYC).", "r²SCAN relaxation and single point of the alloy, slipped on one plane, in the DFT code, 18 runs (72 atoms): 599 to 1,061 s each on 16 vCPUs (AMD EPYC).", "PBEsol search for the perfect crystal's volume, in the DFT code (1 atoms): 5 s on 8 vCPUs (AMD EPYC).", "PBEsol single points on r²SCAN's structures, in the DFT code, 7 runs (72 atoms): 194 to 240 s each on 16 vCPUs (AMD EPYC).", "RPBE search for the perfect crystal's volume, in the DFT code (1 atoms): 6 s on 8 vCPUs (AMD EPYC).", "RPBE single points on r²SCAN's structures, in the DFT code, 7 runs (72 atoms): 197 to 312 s each on 16 vCPUs (AMD EPYC)."]}